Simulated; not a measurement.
{"formula": "CaPt8P2", "space_group": "C2/m", "property": "Bader charges", "method": {"name": "r²SCAN, with Bader's analysis of the density", "program": "our DFT code", "known_error": "In our tests on over 100 crystals, our DFT code's and VASP's mean charges of an element differed by 0.01 e in the median, and by about 0.3 e at most, in perchlorates, where our DFT code's match a calculation with all the electrons."}, "notes": ["Sites are numbered by element in the order of the structure's list, and are given only where an element's atoms differ by 0.05 e or more.", "A Bader charge is not an oxidation state: in a salt it's usually smaller, and in an alloy it also counts how the atoms share the space.", "Our own script averages the atoms' charges, and gives any maximum of the density on a bond between two like atoms of a non-metal or metalloid to those atoms.", "Electrons between the atoms, as in an electride, count as an atom's unless the density has a maximum there.", "The values leave out spin–orbit coupling."], "structure": {"cell": {"a": 11.876, "b": 4.03, "c": 9.276, "beta": 126.85}, "sites": [["Ca", "2a", 0, 0, 0], ["Pt", "4i", 0.0255, 0, 0.3702], ["Pt", "4i", 0.2693, 0, 0.9116], ["Pt", "4i", 0.3226, 0, 0.6549], ["Pt", "4i", 0.3339, 0, 0.3472], ["P", "4i", 0.4418, 0, 0.2064]], "relaxed_in": "r²SCAN", "starting_structure": "a guess, made by putting other elements into another crystal's structure, and relaxing or resizing it with learned potentials"}, "values": {"mean_charges_e": {"Ca": 1.48, "Pt": -0.28, "P": 0.39}, "charges_of_unlike_sites_e": {"Pt1": -0.27, "Pt2": -0.36, "Pt3": -0.28, "Pt4": -0.23}, "mean_basin_volumes_Å3": {"Ca": 12.4, "Pt": 17.8, "P": 11.6}}, "ground_state": {"method": "r²SCAN", "program": "our DFT code", "energy_above_hull_meV_per_atom": 0, "magnetic_order": "none"}, "run_times": {"this_property": ["Our DFT code, r²SCAN single point with Bader charges (11 atoms, 540 k-points): 19 s on 16 vCPUs (AMD EPYC)."]}}